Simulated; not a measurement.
{"formula": "RaTiGe3O9", "space_group": "P-6c2", "property": "Bader charges", "method": {"name": "r²SCAN, with Bader's analysis of the density", "program": "our DFT code", "known_error": "In our tests on over 100 crystals, our DFT code's and VASP's mean charges of an element differed by 0.01 e in the median, and by about 0.3 e at most, in perchlorates, where our DFT code's match a calculation with all the electrons."}, "notes": ["A Bader charge is not an oxidation state: in a salt it's usually smaller, and in an alloy it also counts how the atoms share the space.", "Our own script averages the atoms' charges, and gives any maximum of the density on a bond between two like atoms of a non-metal or metalloid to those atoms.", "The values leave out spin–orbit coupling.", "The remaining notes are on the crystal's structure and ground state.", "Nearly all the compounds of Ra from which the hull is built are copies of like elements' compounds, so a missing competing phase is likelier than usual.", "In a wide-gap oxide of Ti, V, Nb, Ta, Mo or W, the gap in r²SCAN is typically 0 to 15% below the measured edge of absorption, by our tests."], "values": {"mean_charges_e": {"Ra": 1.75, "Ti": 2.44, "Ge": 2.5, "O": -1.3}, "mean_basin_volumes_Å3": {"Ra": 30.5, "Ti": 6.7, "Ge": 7.9, "O": 15.9}}, "structure": {"cell": {"a": 6.897, "c": 10.184}, "sites": [["Ra", "2a", 0, 0, 0], ["Ti", "2c", "1/3", "2/3", 0], ["Ge", "6k", 0.4493, 0.0339, 0.25], ["O", "6k", 0.3946, 0.2606, 0.25], ["O", "12l", 0.1084, 0.4253, 0.1082]], "relaxed_in": "r²SCAN", "starting_structure": "a guess, made by putting other elements into another crystal's structure, with its cell estimated from like compounds, by learned potentials and a fit to DFT's volumes"}, "ground_state": {"method": "r²SCAN", "program": "our DFT code", "energy_above_hull_meV_per_atom": 11, "magnetic_order": "none"}, "notes_on_the_results": {"notes": ["The basins leave out 3% of the cell, where the density is under 0.001 electrons per bohr³."]}, "run_times": {"this_property": ["Our DFT code, r²SCAN single point with Bader charges (28 atoms, 144 k-points): 1.9 min on 4 vCPUs (Intel Xeon)."]}}